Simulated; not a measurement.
{"subject": "Diffusion of the Si interstitial along the coincidence interface of B20 CoSi(001) with Ti-terminated TiN(111)", "series": ["Interstitials diffusing along the coincidence interface of B20 CoSi(001) with Ti-terminated TiN(111), in which the moving element changes", "Diffusion of the Si interstitial along interfaces of CoSi (B20), in which the liner or cap changes"], "method": "Plane-wave PAW r²SCAN, at a cutoff of 510 eV, with no spin–orbit coupling, zero-point energy, tunnelling or entropy. The periodic cell has 249 sites and one defect, 8.8 Å from its images. Its size is fixed, as are the atoms at its second interface, 13.7 Å away through the CoSi and 9.4 Å on the other side. The perfect crystal's cell has 128 sites, and meshes that are about as dense. The perfect crystal's lowest form was also relaxed in r²SCAN in a cell of 432 sites. That changes its lowest energy by -0.32 eV in r²SCAN, and the segregation energies count from there. PBEsol and RPBE take r²SCAN's change. The perfect crystal's barriers are still the smaller cell's. A learned potential proposed the defect's forms and the hops between them, some of several atoms at once, from 4.5 Å into the CoSi, where heights are negative, to 1.0 Å beyond the interface. An optimiser of ours then relaxed on r²SCAN's forces the forms that might be lowest, and the forms and saddles of the lowest routes, aiming at 0.03 eV/Å, on 3 k-points and with a Gaussian smearing of 0.25 eV. Those runs had no spin. Each relaxed hop was traced from end to end, in steps that move no atom by more than about 1 Å, so a short one may have no points but its ends and its top. No frequencies were calculated. Each energy is a single point on 22 k-points, with a search for lower electronic states, extrapolated from a smearing of 0.15 eV. There the program solves a few k-points and interpolates to the rest, and the search's trials take a coarser mesh. The other methods are such single points on r²SCAN's deciding structures, on 22 k-points, scaled to their own volume of CoSi: PBEsol (480 eV, lengths × 1.0007) and RPBE (480 eV, lengths × 1.0174). Lengths, charges and moments are r²SCAN's. A route is a chain of hops that carries the defect on without end, at least partly along the named direction, and its migration barrier is its highest point over that defect's lowest form. Forms with Si on the other element's site, beside an extra atom of that, were sought too, and a barrier counts from one if it's lowest. Hops to them weren't sought systematically, though any that turned up count, and that atom wasn't followed away. The clean interface has the crystal's composition, and a strongly bound defect may mean that a real one doesn't. Each migration barrier counts from the lowest state in its own cell, so where the interface binds the mover it can have a higher one than the crystal and still carry more.", "known_errors": "In random cases without a gap, a second search, twice as hard and on another potential, changed the easiest direction's value by 0.03 eV on average (2% of the mean value), and by over 0.1 eV in 4 of 32, and the other direction's by 0.02 eV on average (1% of the mean value), and by over 0.1 eV in 3 of 32. In tests, mostly of metals' grain boundaries, a new search in a cell of about twice the area changed the easiest direction's value by 0.15 eV on average (8% of the mean value), and by over 0.1 eV in 7 of 12, and the other direction's by 0.13 eV on average (6% of the mean value), and by over 0.1 eV in 3 of 11. One ordered boundary or interface at 0 K isn't a real one, which is more disordered and has many routes. ", "lab_check": "This sort missed its lab check, of activation energies along wires' interfaces. Differences between liners or caps were off by 0.39 eV, or 128% of their measured size. Real liners and caps are often amorphous, and ours are crystals.", "clean_interface": {"method": "r²SCAN", "surface_cells_of_wire_and_partner": [6, 15], "angle_between_their_shortest_lattice_vectors_deg": 0.0, "wire_strain_percent": 0, "partner_principal_strains_percent": [1.5, -2.4], "wire_thickness_A": 13.7, "partner_thickness_A": 9.4, "wire_atoms_in_a_full_layer": 24, "wire_atoms_added_at_the_interface": 0, "wires_outer_layers": [{"atoms": 24, "spacing_from_the_partners_first_layer_A": 2.4}], "pairs_across_the_interface": {"Co-N": {"shortest_A": 3.25}, "Co-Ti": {"shortest_A": 2.31, "within_3.43_A": {"pairs_per_nm2": 25.2, "mean_A": 2.88}}, "Si-N": {"shortest_A": 3.25}, "Si-Ti": {"shortest_A": 2.39, "within_3.25_A": {"pairs_per_nm2": 22.6, "mean_A": 2.79}}}, "work_of_separation_J_m2": 3.92, "work_of_parting_one_layer_within_the_wire_J_m2": 3.14, "doubts": ["Some of these results are doubtful; see the notes after them."], "found_by": "learned potentials' searches over translations and the number of the wire's formula units, with the lowest forms relaxed in r²SCAN. The orientation and termination were chosen, and the interface was kept sharp.", "notes_on_the_results": {"doubts": ["It has an electronic state 0.20 eV a cell below the one in which it was relaxed."]}}, "doubts": ["Some of these results are doubtful; see the notes after them."], "in_the_perfect_crystal": [{"defect": "the Si interstitial", "searched": {"PET-MAD": {"starts": 164, "forms": 5, "paths": 324}, "r²SCAN": {"forms": 5, "paths": 11, "further_tops_looked_at": 16}}, "forms": [{"form": "A", "antisites": ["Si on Co"], "atoms_between_sites": ["Co"], "Si_atom_farthest_off_a_site": {"neighbours_A": {"Co": [2.04, 2.46, 2.46, 2.46], "Si": [2.27, 2.43, 2.43, 2.43]}, "next_atom_beyond_those_A": 2.78, "Voronoi_volume_A3": 10.9, "from_the_nearest_Si_site_A": 2.07, "Bader_charge_e": 0.74}, "host_atoms_well_off_their_sites": 2, "over_the_lowest_form_eV": {"r²SCAN": 0.0}}, {"form": "B", "atoms_between_sites": ["Si"], "Si_atom_farthest_off_a_site": {"neighbours_A": {"Co": [2.12, 2.32, 2.32, 2.32, 2.47, 2.47, 2.47], "Si": [2.15, 2.15, 2.15]}, "next_atom_beyond_those_A": 3.4, "Voronoi_volume_A3": 8.9, "from_the_nearest_Si_site_A": 1.57}, "host_atoms_well_off_their_sites": 1, "over_the_lowest_form_eV": {"r²SCAN": 0.55}}, {"form": "C", "atoms_between_sites": ["Si", "Si"], "Si_atom_farthest_off_a_site": {"neighbours_A": {"Co": [2.14, 2.21, 2.26, 2.37, 2.38, 2.38], "Si": [2.14, 2.17, 2.19]}, "next_atom_beyond_those_A": 2.99, "Voronoi_volume_A3": 9.0, "from_the_nearest_Si_site_A": 1.23}, "host_atoms_well_off_their_sites": 2, "over_the_lowest_form_eV": {"r²SCAN": 0.59}}, {"form": "D", "antisites": ["Si on Co"], "atoms_between_sites": ["Co"], "Si_atom_farthest_off_a_site": {"neighbours_A": {"Co": [2.03, 2.29, 2.37, 2.42, 2.55], "Si": [2.21, 2.41, 2.44, 2.63, 2.65, 2.66]}, "next_atom_beyond_those_A": 3.22, "Voronoi_volume_A3": 10.2, "from_the_nearest_Si_site_A": 1.82}, "host_atoms_well_off_their_sites": 2, "over_the_lowest_form_eV": {"r²SCAN": 0.75}}, {"form": "E", "antisites": ["Si on Co"], "atoms_between_sites": ["Co", "Si"], "Si_atom_farthest_off_a_site": {"neighbours_A": {"Co": [2.03, 2.2, 2.33, 2.6], "Si": [2.27, 2.43, 2.46, 2.5, 2.51]}, "next_atom_beyond_those_A": 2.85, "Voronoi_volume_A3": 10.3, "from_the_nearest_Si_site_A": 1.98, "Bader_charge_e": 0.61}, "host_atoms_well_off_their_sites": 3, "over_the_lowest_form_eV": {"r²SCAN": 0.78}}], "main_hops": [{"hop": 1, "between_forms": ["C", "C"], "atoms_that_move_A": [["Si", 0.78]], "Si_at_the_top": {"neighbours_A": {"Co": [2.06, 2.08, 2.42, 2.44, 2.47, 2.56], "Si": [2.14, 2.31, 2.33]}, "next_atom_beyond_those_A": 2.69, "Voronoi_volume_A3": 9.6}, "top": "Its higher end, as no barrier was found between the two.", "top_over_its_two_ends_eV": {"r²SCAN": [0.0, 0.0]}, "top_over_the_lowest_form_eV": {"r²SCAN": 0.59}}, {"hop": 2, "between_forms": ["C", "C"], "atoms_that_move_A": [["Si", 1.22], ["Si", 1.15], ["Si", 1.08]], "Si_at_the_top": {"neighbours_A": {"Co": [2.12, 2.13, 2.21, 2.26, 2.43], "Si": [2.12, 2.15, 2.19]}, "next_atom_beyond_those_A": 2.77, "Voronoi_volume_A3": 8.8}, "top_over_its_two_ends_eV": {"r²SCAN": [0.22, 0.22]}, "top_over_the_lowest_form_eV": {"r²SCAN": 0.8}}], "lowest_route_in_any_direction": {"hops_in_a_repeat": 4, "repeat_A": 4.38, "highest_hop": 2, "migration_barrier_eV": {"r²SCAN": 0.8, "PBEsol": 0.77, "RPBE": 0.69}}}], "at_the_interface": [{"defect": "the Si interstitial", "searched": {"PET-MAD": {"starts": 396, "forms": 49, "paths": 562}, "r²SCAN": {"forms": 11, "paths": 6, "further_tops_looked_at": 1}}, "forms": [{"form": "A", "atoms_between_sites": ["Co", "Si", "Si"], "Si_atom_farthest_off_a_site": {"height_A": -0.83, "neighbours_A": {"Co": [2.11, 2.27, 2.43], "Si": [2.32, 2.56, 2.73], "Ti": [2.53, 2.56, 2.72]}, "next_atom_beyond_those_A": 2.88, "Voronoi_volume_A3": 11.9, "from_the_nearest_Si_site_A": 1.96, "Bader_charge_e": 0.06, "moment_muB": 0.01}, "host_atoms_well_off_their_sites": 2, "over_the_lowest_form_eV": {"r²SCAN": 0.0}}, {"form": "B", "atoms_between_sites": ["Co", "Si", "Si"], "Si_atom_farthest_off_a_site": {"height_A": -0.82, "neighbours_A": {"Co": [2.11, 2.27, 2.42], "Si": [2.32, 2.55, 2.72], "Ti": [2.52, 2.55, 2.7]}, "next_atom_beyond_those_A": 2.88, "Voronoi_volume_A3": 11.8, "from_the_nearest_Si_site_A": 1.97, "Bader_charge_e": 0.02, "moment_muB": 0.0}, "host_atoms_well_off_their_sites": 2, "over_the_lowest_form_eV": {"r²SCAN": 0.01}}, {"form": "C", "atoms_between_sites": ["Co", "Si", "Si"], "Si_atom_farthest_off_a_site": {"height_A": -2.07, "neighbours_A": {"Co": [2.13, 2.17, 2.46, 2.5, 2.62, 2.74], "Si": [2.23, 2.41, 2.47, 2.51]}, "next_atom_beyond_those_A": 3.04, "Voronoi_volume_A3": 10.7, "from_the_nearest_Si_site_A": 1.24, "moment_muB": -0.01}, "host_atoms_well_off_their_sites": 2, "over_the_lowest_form_eV": {"r²SCAN": 0.69}}, {"form": "D", "atoms_between_sites": ["Co", "Si"], "Si_atom_farthest_off_a_site": {"height_A": -0.85, "neighbours_A": {"Co": [2.11, 2.14]}, "next_atom_beyond_those_A": 2.36, "Voronoi_volume_A3": 11.9, "from_the_nearest_Si_site_A": 2.12, "Bader_charge_e": 0.18, "moment_muB": -0.0}, "host_atoms_well_off_their_sites": 2, "over_the_lowest_form_eV": {"r²SCAN": 0.83}}, {"form": "E", "atoms_between_sites": ["Si"], "Si_atom_farthest_off_a_site": {"height_A": -0.5, "neighbours_A": {"Co": [2.16, 2.26, 2.39], "Si": [2.2, 2.21], "Ti": [2.36, 2.37, 2.44]}, "next_atom_beyond_those_A": 3.14, "Voronoi_volume_A3": 10.5, "from_the_nearest_Si_site_A": 1.69, "moment_muB": 0.0}, "host_atoms_well_off_their_sites": 1, "over_the_lowest_form_eV": {"r²SCAN": 0.91}}, {"form": "F", "atoms_between_sites": ["Si"], "Si_atom_farthest_off_a_site": {"height_A": -0.45, "neighbours_A": {"Co": [2.0, 2.25, 2.45], "Ti": [2.29, 2.35], "Si": [2.44, 2.51]}, "next_atom_beyond_those_A": 2.69, "Voronoi_volume_A3": 11.2, "from_the_nearest_Si_site_A": 2.22, "Bader_charge_e": 0.02, "moment_muB": -0.0}, "host_atoms_well_off_their_sites": 1, "over_the_lowest_form_eV": {"r²SCAN": 1.01}}, {"form": "G", "atoms_between_sites": ["Si", "Si"], "Si_atom_farthest_off_a_site": {"height_A": -0.44, "neighbours_A": {"Si": [2.13, 2.28], "Co": [2.31, 2.39, 2.41], "Ti": [2.37, 2.4, 2.48]}, "next_atom_beyond_those_A": 3.09, "Voronoi_volume_A3": 11.4, "from_the_nearest_Si_site_A": 1.12, "moment_muB": -0.01}, "host_atoms_well_off_their_sites": 2, "over_the_lowest_form_eV": {"r²SCAN": 1.1}}, {"form": "H", "atoms_between_sites": ["Si", "Si"], "Si_atom_farthest_off_a_site": {"height_A": -0.44, "neighbours_A": {"Si": [2.15, 2.26], "Co": [2.2, 2.37, 2.43], "Ti": [2.29, 2.36, 2.66]}, "next_atom_beyond_those_A": 3.01, "Voronoi_volume_A3": 11.2, "from_the_nearest_Si_site_A": 1.45, "moment_muB": 0.0}, "host_atoms_well_off_their_sites": 1, "over_the_lowest_form_eV": {"r²SCAN": 1.33}}, {"form": "I", "atoms_between_sites": ["Si", "Si"], "Si_atom_farthest_off_a_site": {"height_A": -0.46, "neighbours_A": {"Si": [2.16, 2.35], "Co": [2.19, 2.21], "Ti": [2.28, 2.38]}, "next_atom_beyond_those_A": 2.64, "Voronoi_volume_A3": 11.3, "from_the_nearest_Si_site_A": 1.37, "moment_muB": 0.0}, "host_atoms_well_off_their_sites": 1, "over_the_lowest_form_eV": {"r²SCAN": 1.4}}, {"form": "J", "atoms_between_sites": ["Si"], "Si_atom_farthest_off_a_site": {"height_A": -0.39, "neighbours_A": {"Co": [1.99, 2.4, 2.4], "Si": [2.33, 2.54], "Ti": [2.33, 2.38, 2.48]}, "next_atom_beyond_those_A": 2.78, "Voronoi_volume_A3": 10.9, "from_the_nearest_Si_site_A": 1.94, "Bader_charge_e": -0.1, "moment_muB": -0.0}, "host_atoms_well_off_their_sites": 1, "over_the_lowest_form_eV": {"r²SCAN": 1.75}}], "main_hops": [{"hop": 1, "between_forms": ["G", "C"], "atoms_that_move_A": [["Si", 3.29], ["Co", 1.0], ["Si", 0.98], ["Si", 0.84]], "Si_at_the_top": {"height_A": -2.39, "neighbours_A": {"Co": [2.02, 2.26, 2.37, 2.49, 2.52], "Si": [2.18, 2.42, 2.58]}, "next_atom_beyond_those_A": 2.69, "Voronoi_volume_A3": 10.9, "moment_muB": -0.0}, "top_over_its_two_ends_eV": {"r²SCAN": [0.64, 1.05]}, "top_over_the_lowest_form_eV": {"r²SCAN": 1.74}}, {"hop": 2, "between_forms": ["I", "H"], "atoms_that_move_A": [["Si", 1.71]], "Si_at_the_top": {"height_A": -0.46, "neighbours_A": {"Si": [2.1, 2.64, 2.64], "Co": [2.28, 2.31, 2.75, 2.8], "Ti": [2.34, 2.36, 2.56], "N": [2.8]}, "next_atom_beyond_those_A": 3.38, "Voronoi_volume_A3": 11.4, "Bader_charge_e": -0.12, "moment_muB": 0.01}, "top_over_its_two_ends_eV": {"r²SCAN": [0.48, 0.55]}, "top_over_the_lowest_form_eV": {"r²SCAN": 1.88}}, {"hop": 3, "between_forms": ["H", "J"], "atoms_that_move_A": [["Si", 1.77]], "Si_at_the_top": {"height_A": -0.38, "neighbours_A": {"Co": [2.01, 2.3], "Ti": [2.24, 2.34], "Si": [2.37, 2.39, 2.56]}, "next_atom_beyond_those_A": 2.91, "Voronoi_volume_A3": 11.3, "Bader_charge_e": -0.26, "moment_muB": -0.01}, "top_over_its_two_ends_eV": {"r²SCAN": [0.56, 0.14]}, "top_over_the_lowest_form_eV": {"r²SCAN": 1.89}}, {"hop": 4, "between_forms": ["J", "C"], "atoms_that_move_A": [["Si", 1.73], ["Si", 1.64], ["Si", 0.96]], "Si_at_the_top": {"height_A": -0.44, "neighbours_A": {"Co": [2.01, 2.29, 2.4], "Si": [2.29], "Ti": [2.38, 2.41, 2.49]}, "next_atom_beyond_those_A": 2.86, "Voronoi_volume_A3": 11.3, "Bader_charge_e": 0.02, "moment_muB": -0.01}, "top_over_its_two_ends_eV": {"r²SCAN": [0.2, 1.26]}, "top_over_the_lowest_form_eV": {"r²SCAN": 1.95}}], "lowest_route_along_[100]": {"hops_in_a_repeat": 6, "repeat_A": {"[100]": 4.38, "[010]": 13.15}, "highest_hop": 4, "migration_barrier_eV": {"r²SCAN": 1.95, "PBEsol": 1.74, "RPBE": 1.64}}, "lowest_route_along_[010]": {"hops_in_a_repeat": 6, "repeat_A": {"[100]": 4.38, "[010]": 13.15}, "highest_hop": 4, "migration_barrier_eV": {"r²SCAN": 1.95, "PBEsol": 1.74, "RPBE": 1.64}}}], "result": {"in the perfect crystal": {"migration_barrier_eV": {"r²SCAN": 0.8, "PBEsol": 0.77, "RPBE": 0.69}}, "along [100]": {"migration_barrier_eV": {"r²SCAN": 1.95, "PBEsol": 1.74, "RPBE": 1.64}}, "along [010]": {"migration_barrier_eV": {"r²SCAN": 1.95, "PBEsol": 1.74, "RPBE": 1.64}}, "segregation_energy_eV_negative_if_bound": {"r²SCAN": -4.29, "PBEsol": -4.33, "RPBE": -3.98}, "easiest_top_over_the_lowest_state_in_the_perfect_crystal_eV": {"r²SCAN": -2.34, "PBEsol": -2.59, "RPBE": -2.34}, "easiest_direction_less_the_perfect_crystal_eV": {"r²SCAN": 1.15, "PBEsol": 0.97, "RPBE": 0.95}, "agreement": "The methods agree on the sign. In r²SCAN, PBEsol and RPBE the migration barrier is higher along the interface. They span 0.20 eV, or 17% of the largest.", "with_the_segregation_energy_counted": {"about": "That difference plus the segregation energy is the change in the activation energy of the flux that this defect carries, while it's dilute and in equilibrium with the perfect crystal. A strongly bound one soon fills its sites, and then gains less. Another defect may carry more.", "easiest_direction_less_the_perfect_crystal_eV": {"r²SCAN": -3.14, "PBEsol": -3.36, "RPBE": -3.03}, "agreement": "The methods agree on the sign. In r²SCAN, PBEsol and RPBE that flux has a lower activation energy along the interface. They span 0.33 eV, or 10% of the largest."}, "log10_rates": {"about": "The common logarithm of (kT/h) exp(−E/kT), per second, with that migration barrier as E. The prefactor is assumed, and entropies and correlation are left out, so it may be off by a few powers of ten. It's for a defect that is already there.", "at_100_C": {"easiest direction": {"r²SCAN": -13.4, "PBEsol": -10.6, "RPBE": -9.3, "spread": 4.1}, "perfect crystal": {"r²SCAN": 2.1, "PBEsol": 2.5, "RPBE": 3.6, "spread": 1.5}}, "at_400_C": {"easiest direction": {"r²SCAN": -1.5, "PBEsol": 0.1, "RPBE": 0.9, "spread": 2.4}, "perfect crystal": {"r²SCAN": 7.2, "PBEsol": 7.4, "RPBE": 8.0, "spread": 0.8}}}}, "structures": {"of": "the Si interstitial, at the interface, relaxed in r²SCAN", "cell_A": [[8.7644, 0.0, 0.0], [-4.3822, 13.1466, 0.0], [-0.7296, 0.1152, 23.0593]], "interface_at_z_A": 11.53, "symbols": "Co Co Co Co Co Co Co Co Co Co Co Co N N N N N N N N N N N N N N N Ti Ti Ti Ti Ti Ti Ti Ti Ti Ti Ti Ti Ti Ti Ti Si Si Si Si Si Si Si Si Si Si Si Si Co Co Co Co Co Co Co Co Co Co Co Co Co Co Co Co Co Co Co Co Co Co Co Co Co Co Co Co Co Co Co Co Co Co Co Co Co Co Co Co Co Co Co Co Co Co Co Co Co Co Co Co Co Co Co Co Co Co Co Co Ti Ti Ti Ti Ti Ti Ti Ti Ti Ti Ti Ti Ti Ti Ti N N N N N N N N N N N N N N N Ti Ti Ti Ti Ti Ti Ti Ti Ti Ti Ti Ti Ti Ti Ti N N N N N N N N N N N N N N N Ti Ti Ti Ti Ti Ti Ti Ti Ti Ti Ti Ti Ti Ti Ti Si Si Si Si Si Si Si Si Si Si Si Si Si Si Si Si Si Si Si Si Si Si Si Si Si Si Si Si Si Si Si Si Si Si Si Si Si Si Si Si Si Si Si Si Si Si Si Si Si Si Si Si Si Si Si Si Si Si Si Si Si", "lowest_form_A": [[3.41, 12.78, 21.88], [-0.92, 4.05, 21.73], [-0.78, 8.61, 21.86], [-0.72, 12.82, 21.89], [3.56, 4.15, 21.72], [3.52, 8.7, 21.86], [-3.93, 10.73, 22.68], [0.44, 1.92, 22.49], [0.45, 6.37, 22.61], [0.4, 10.7, 22.89], [4.8, 1.92, 22.72], [4.85, 6.37, 22.59], [-1.47, 6.17, 18.58], [-0.01, 8.82, 18.67], [0.01, 3.61, 18.57], [1.44, 6.21, 18.6], [2.9, 8.77, 18.66], [1.45, 1.0, 18.62], [2.92, 3.53, 18.58], [4.36, 6.16, 18.62], [-2.94, 8.82, 18.68], [-1.48, 11.44, 18.7], [4.38, 0.95, 18.68], [5.82, 3.57, 18.63], [1.46, 11.47, 18.73], [7.29, 0.95, 18.64], [-4.36, 11.51, 18.67], [5.84, 5.3, 19.82], [-1.47, 7.9, 19.74], [-1.44, 2.77, 19.66], [-0.02, 5.35, 19.8], [1.44, 7.9, 19.91], [0.0, 0.12, 19.78], [1.45, 2.79, 19.82], [2.9, 5.27, 19.65], [4.34, 7.86, 19.83], [-2.95, 10.54, 19.85], [2.88, 0.1, 19.75], [4.37, 2.69, 19.84], [-0.01, 10.6, 19.94], [1.47, 13.24, 19.92], [2.97, 10.55, 19.71], [2.47, 10.73, 22.03], [6.92, 1.78, 21.87], [-1.69, 6.35, 21.82], [-1.67, 10.73, 22.0], [2.73, 1.84, 21.8], [2.69, 6.47, 21.8], [-3.06, 12.84, 22.18], [1.31, 4.17, 22.2], [1.33, 8.51, 22.61], [1.31, 12.81, 22.71], [5.69, 4.06, 22.4], [-3.04, 8.52, 22.39], [3.35, 9.64, 1.0], [7.76, 0.88, 0.93], [-1.03, 5.25, 0.84], [-1.06, 9.61, 0.96], [3.31, 0.84, 0.84], [3.33, 5.26, 0.8], [-2.31, 11.82, 1.85], [2.08, 3.05, 1.74], [2.09, 7.43, 1.8], [2.09, 11.82, 1.88], [6.48, 3.06, 1.76], [-2.3, 7.44, 1.79], [4.27, 12.76, 3.1], [-0.12, 3.98, 3.02], [-0.13, 8.34, 3.1], [-0.13, 12.75, 3.12], [4.26, 3.98, 3.01], [4.27, 8.35, 3.09], [-3.22, 10.53, 4.01], [1.16, 1.79, 3.95], [1.15, 6.16, 3.95], [1.14, 10.54, 4.04], [5.52, 1.79, 3.96], [5.53, 6.16, 3.95], [3.34, 9.62, 5.3], [7.7, 0.88, 5.22], [-1.04, 5.25, 5.22], [-1.05, 9.62, 5.3], [3.34, 0.86, 5.24], [3.33, 5.24, 5.21], [-2.3, 11.79, 6.21], [2.05, 3.05, 6.11], [2.06, 7.45, 6.16], [2.07, 11.81, 6.2], [6.44, 3.04, 6.11], [-2.31, 7.44, 6.17], [4.24, 12.77, 7.26], [-0.14, 3.96, 7.38], [-0.12, 8.36, 7.46], [-0.09, 12.73, 7.47], [4.28, 3.97, 7.35], [4.28, 8.36, 7.46], [-3.27, 10.51, 8.48], [1.09, 1.8, 8.36], [1.12, 6.18, 8.29], [1.19, 10.57, 8.43], [5.52, 1.76, 8.31], [5.54, 6.14, 8.27], [3.38, 9.43, 9.73], [8.65, -0.2, 9.56], [-1.04, 5.19, 9.66], [-0.96, 9.54, 9.72], [3.26, 0.84, 9.49], [3.32, 5.21, 9.44], [-2.28, 11.83, 10.58], [2.18, 3.11, 10.43], [2.12, 7.31, 10.5], [2.03, 12.01, 10.58], [6.31, 3.05, 10.47], [-2.31, 7.19, 10.49], [-2.94, 10.64, 12.73], [2.93, 0.1, 12.53], [-1.51, 8.06, 12.54], [-0.01, 10.66, 12.53], [1.51, 13.22, 12.72], [-0.03, 5.37, 12.52], [1.45, 8.04, 12.63], [2.86, 10.56, 12.66], [-4.38, 13.12, 12.54], [1.4, 2.69, 12.64], [2.92, 5.33, 12.43], [4.36, 8.02, 12.46], [4.38, 2.72, 12.5], [5.9, 5.37, 12.65], [7.34, 2.69, 12.68], [-1.46, 9.76, 13.76], [-0.01, 12.37, 13.74], [-0.02, 7.12, 13.69], [1.42, 9.75, 13.82], [2.93, 12.32, 13.82], [1.45, 4.5, 13.68], [2.92, 7.1, 13.68], [4.36, 9.72, 13.78], [-2.91, 12.39, 13.79], [2.93, 1.83, 13.69], [4.38, 4.47, 13.65], [5.83, 7.15, 13.7], [5.83, 1.84, 13.77], [-1.44, 4.46, 13.74], [-0.0, 1.79, 13.8], [-2.94, 8.84, 14.96], [-1.44, 11.48, 14.97], [-1.46, 6.22, 14.92], [-0.03, 8.86, 14.95], [1.43, 11.46, 14.99], [-0.01, 3.63, 14.96], [1.46, 6.21, 14.87], [2.91, 8.83, 14.96], [4.36, 11.48, 15.02], [1.47, 0.95, 14.95], [2.93, 3.6, 14.87], [4.36, 6.21, 14.88], [4.37, 0.97, 14.97], [5.83, 3.58, 14.92], [7.31, 0.95, 15.01], [-1.48, 7.97, 16.19], [-0.01, 10.59, 16.24], [-0.0, 5.36, 16.16], [1.44, 7.97, 16.19], [2.91, 10.58, 16.23], [1.47, 2.72, 16.16], [2.92, 5.34, 16.13], [4.37, 7.96, 16.18], [-2.92, 10.59, 16.23], [-1.46, 13.22, 16.21], [4.37, 2.71, 16.16], [5.83, 5.35, 16.16], [1.44, 13.21, 16.23], [7.29, 2.72, 16.18], [-4.38, 13.22, 16.22], [5.82, 7.08, 17.43], [-1.47, 9.72, 17.49], [-1.48, 4.47, 17.41], [-0.0, 7.08, 17.42], [1.44, 9.72, 17.49], [0.01, 1.83, 17.41], [1.44, 4.45, 17.36], [2.91, 7.09, 17.42], [4.38, 9.71, 17.48], [-2.93, 12.33, 17.43], [2.92, 1.84, 17.43], [4.39, 4.44, 17.41], [0.0, 12.33, 17.51], [5.82, 1.82, 17.43], [2.91, 12.36, 17.48], [4.25, 11.86, 1.01], [-0.13, 3.1, 0.87], [-0.16, 7.49, 0.94], [-0.2, 11.88, 1.04], [4.19, 3.13, 0.88], [4.25, 7.51, 0.92], [-3.18, 9.67, 1.76], [1.21, 0.91, 1.67], [1.21, 5.29, 1.66], [1.2, 9.66, 1.85], [5.57, 0.92, 1.76], [5.58, 5.29, 1.66], [3.4, 10.5, 3.18], [7.78, 1.75, 3.1], [-0.99, 6.11, 3.08], [-1.0, 10.49, 3.17], [3.38, 1.74, 3.08], [3.4, 6.11, 3.08], [-2.37, 12.68, 3.96], [2.02, 3.93, 3.87], [2.03, 8.3, 3.95], [2.01, 12.69, 3.97], [6.4, 3.93, 3.88], [-2.36, 8.3, 3.94], [4.19, 11.84, 5.27], [-0.18, 3.1, 5.26], [-0.17, 7.48, 5.32], [-0.18, 11.86, 5.36], [4.2, 3.1, 5.25], [4.22, 7.49, 5.3], [-3.18, 9.68, 6.17], [1.21, 0.92, 6.08], [1.19, 5.29, 6.08], [1.2, 9.69, 6.18], [5.58, 0.9, 6.12], [5.6, 5.28, 6.07], [3.4, 10.52, 7.61], [7.75, 1.71, 7.53], [-1.0, 6.1, 7.5], [-0.99, 10.51, 7.6], [3.37, 1.73, 7.43], [3.39, 6.13, 7.41], [-2.48, 12.67, 8.32], [1.96, 3.91, 8.22], [2.02, 8.29, 8.32], [2.13, 12.77, 8.38], [6.44, 3.88, 8.26], [-2.33, 8.28, 8.33], [4.28, 11.19, 10.71], [-1.36, 1.07, 10.7], [-0.11, 7.4, 9.92], [-0.16, 11.85, 9.85], [4.2, 3.12, 9.58], [4.26, 7.36, 9.75], [-3.03, 9.34, 10.56], [1.37, 1.01, 10.61], [1.28, 5.24, 10.34], [1.25, 9.59, 10.53], [5.09, 0.99, 10.55], [5.39, 5.17, 10.32], [-0.13, 3.3, 10.46]], "top_of_the_easiest_route_A": [[3.41, 12.78, 21.88], [-0.92, 4.05, 21.73], [-0.78, 8.61, 21.86], [-0.72, 12.82, 21.89], [3.56, 4.15, 21.72], [3.52, 8.7, 21.86], [-3.93, 10.73, 22.68], [0.44, 1.92, 22.49], [0.45, 6.37, 22.61], [0.4, 10.7, 22.89], [4.8, 1.92, 22.72], [4.85, 6.37, 22.59], [-1.47, 6.17, 18.58], [-0.01, 8.82, 18.67], [0.01, 3.61, 18.57], [1.44, 6.21, 18.6], [2.9, 8.77, 18.66], [1.45, 1.0, 18.62], [2.92, 3.53, 18.58], [4.36, 6.16, 18.62], [-2.94, 8.82, 18.68], [-1.48, 11.44, 18.7], [4.38, 0.95, 18.68], [5.82, 3.57, 18.63], [1.46, 11.47, 18.73], [7.29, 0.95, 18.64], [-4.36, 11.51, 18.67], [5.84, 5.3, 19.82], [-1.47, 7.9, 19.74], [-1.44, 2.77, 19.66], [-0.02, 5.35, 19.8], [1.44, 7.9, 19.91], [0.0, 0.12, 19.78], [1.45, 2.79, 19.82], [2.9, 5.27, 19.65], [4.34, 7.86, 19.83], [-2.95, 10.54, 19.85], [2.88, 0.1, 19.75], [4.37, 2.69, 19.84], [-0.01, 10.6, 19.94], [1.47, 13.24, 19.92], [2.97, 10.55, 19.71], [2.47, 10.73, 22.03], [6.92, 1.78, 21.87], [-1.69, 6.35, 21.82], [-1.67, 10.73, 22.0], [2.73, 1.84, 21.8], [2.69, 6.47, 21.8], [-3.06, 12.84, 22.18], [1.31, 4.17, 22.2], [1.33, 8.51, 22.61], [1.31, 12.81, 22.71], [5.69, 4.06, 22.4], [-3.04, 8.52, 22.39], [3.34, 9.67, 1.0], [7.75, 0.9, 0.93], [-1.04, 5.27, 0.84], [-1.07, 9.63, 0.96], [3.3, 0.86, 0.84], [3.33, 5.28, 0.8], [-2.32, 11.88, 1.84], [2.07, 3.09, 1.74], [2.09, 7.46, 1.79], [2.08, 11.88, 1.88], [6.47, 3.1, 1.76], [-2.31, 7.47, 1.78], [4.26, 12.82, 3.1], [-0.12, 4.02, 3.02], [-0.14, 8.38, 3.07], [-0.14, 12.82, 3.1], [4.25, 4.03, 3.01], [4.26, 8.4, 3.07], [-3.24, 10.63, 3.99], [1.14, 1.86, 3.97], [1.14, 6.21, 3.92], [1.13, 10.63, 4.0], [5.52, 1.87, 3.97], [5.52, 6.22, 3.93], [3.33, 9.72, 5.26], [7.71, 0.97, 5.28], [-1.06, 5.31, 5.21], [-1.07, 9.71, 5.24], [3.32, 0.97, 5.26], [3.33, 5.32, 5.21], [-2.36, 11.96, 6.17], [2.05, 3.14, 6.15], [2.06, 7.52, 6.1], [2.05, 11.96, 6.18], [6.44, 3.15, 6.15], [-2.34, 7.52, 6.11], [4.23, 12.89, 7.48], [-0.14, 4.09, 7.4], [-0.09, 8.41, 7.29], [-0.13, 12.88, 7.43], [4.26, 4.08, 7.39], [4.24, 8.47, 7.4], [-3.28, 10.66, 8.37], [1.1, 1.95, 8.44], [1.12, 6.28, 8.26], [1.13, 10.73, 8.3], [5.53, 1.92, 8.36], [5.53, 6.3, 8.27], [3.17, 9.74, 9.51], [7.68, 1.04, 9.83], [-1.03, 5.34, 9.67], [-0.86, 9.62, 9.25], [3.31, 0.96, 9.63], [3.31, 5.37, 9.46], [-2.33, 11.83, 10.54], [2.15, 3.25, 10.49], [2.13, 7.48, 10.44], [1.96, 11.94, 10.56], [6.3, 3.3, 10.49], [-2.29, 7.49, 10.44], [-2.93, 10.6, 12.87], [2.9, 0.05, 12.52], [-1.47, 7.94, 12.78], [-0.0, 10.58, 12.66], [1.49, 13.13, 12.68], [-0.03, 5.26, 12.52], [1.46, 7.99, 12.62], [2.92, 10.53, 12.56], [-4.38, 13.1, 12.5], [1.42, 2.64, 12.62], [2.92, 5.31, 12.41], [4.4, 7.99, 12.47], [4.39, 2.66, 12.47], [5.91, 5.33, 12.66], [7.3, 2.6, 12.56], [-1.46, 9.7, 13.94], [-0.02, 12.34, 13.75], [0.02, 7.03, 13.73], [1.47, 9.71, 13.8], [2.94, 12.28, 13.78], [1.46, 4.44, 13.67], [2.92, 7.07, 13.67], [4.36, 9.67, 13.83], [-2.91, 12.38, 13.79], [2.92, 1.8, 13.68], [4.38, 4.43, 13.63], [5.81, 7.09, 13.77], [5.84, 1.79, 13.73], [-1.44, 4.36, 13.71], [-0.01, 1.75, 13.74], [-2.94, 8.8, 15.03], [-1.43, 11.47, 15.03], [-1.46, 6.15, 14.95], [0.01, 8.81, 15.01], [1.45, 11.44, 14.97], [-0.02, 3.56, 14.93], [1.47, 6.16, 14.87], [2.92, 8.82, 14.96], [4.36, 11.46, 15.01], [1.46, 0.92, 14.93], [2.94, 3.57, 14.87], [4.36, 6.17, 14.89], [4.37, 0.94, 14.94], [5.83, 3.53, 14.89], [7.31, 0.91, 14.95], [-1.47, 7.93, 16.23], [0.0, 10.58, 16.26], [0.01, 5.32, 16.16], [1.46, 7.94, 16.21], [2.91, 10.56, 16.23], [1.47, 2.69, 16.16], [2.92, 5.31, 16.14], [4.36, 7.93, 16.2], [-2.93, 10.58, 16.25], [-1.45, 13.21, 16.21], [4.38, 2.69, 16.16], [5.82, 5.31, 16.16], [1.45, 13.2, 16.22], [7.29, 2.68, 16.16], [-4.39, 13.21, 16.21], [5.82, 7.06, 17.45], [-1.46, 9.72, 17.51], [-1.48, 4.46, 17.41], [0.0, 7.07, 17.43], [1.44, 9.72, 17.5], [0.01, 1.82, 17.41], [1.45, 4.43, 17.36], [2.91, 7.08, 17.42], [4.37, 9.71, 17.49], [-2.94, 12.33, 17.45], [2.92, 1.82, 17.42], [4.39, 4.43, 17.41], [0.01, 12.33, 17.52], [5.83, 1.81, 17.42], [2.91, 12.35, 17.47], [4.25, 11.89, 1.01], [-0.14, 3.12, 0.87], [-0.16, 7.51, 0.93], [-0.2, 11.91, 1.03], [4.19, 3.15, 0.88], [4.24, 7.54, 0.91], [-3.18, 9.72, 1.75], [1.2, 0.96, 1.68], [1.21, 5.31, 1.66], [1.2, 9.7, 1.85], [5.57, 0.97, 1.77], [5.58, 5.32, 1.65], [3.4, 10.57, 3.16], [7.77, 1.81, 3.12], [-1.0, 6.15, 3.06], [-1.01, 10.56, 3.14], [3.37, 1.81, 3.1], [3.39, 6.15, 3.07], [-2.38, 12.78, 3.94], [2.01, 3.99, 3.88], [2.02, 8.36, 3.92], [2.01, 12.79, 3.96], [6.39, 3.99, 3.88], [-2.37, 8.37, 3.91], [4.2, 11.98, 5.33], [-0.19, 3.18, 5.28], [-0.2, 7.53, 5.24], [-0.18, 11.99, 5.3], [4.19, 3.19, 5.28], [4.21, 7.57, 5.27], [-3.19, 9.79, 6.12], [1.17, 1.03, 6.15], [1.18, 5.37, 6.06], [1.2, 9.79, 6.1], [5.57, 1.03, 6.13], [5.58, 5.37, 6.07], [3.37, 10.64, 7.47], [7.76, 1.88, 7.58], [-1.01, 6.21, 7.47], [-0.98, 10.65, 7.36], [3.36, 1.86, 7.52], [3.38, 6.24, 7.4], [-2.39, 12.79, 8.34], [1.98, 4.04, 8.25], [1.97, 8.4, 8.23], [2.01, 12.85, 8.35], [6.42, 4.06, 8.28], [-2.39, 8.42, 8.23], [4.14, 12.1, 9.75], [-0.16, 3.23, 10.19], [-0.11, 7.51, 9.81], [-0.18, 11.98, 9.84], [4.2, 3.26, 9.7], [4.25, 7.65, 9.68], [-3.87, 10.05, 10.68], [1.25, 1.05, 10.56], [1.25, 5.39, 10.35], [1.15, 9.67, 10.47], [5.45, 1.11, 10.51], [5.37, 5.41, 10.34], [-1.67, 9.6, 11.09]]}, "notes_on_the_results": {"doubts": ["For the Si interstitial, at the interface: in r²SCAN, the cell without the defect is magnetic, which may be an artefact.", "For the Si interstitial, at the interface: the final single point at its lowest form is magnetic, which lowers it by 0.21 eV in r²SCAN, and it wasn't relaxed in that state.", "For the Si interstitial, at the interface: the final single point at its highest point along [100] is magnetic, which lowers it by 0.16 eV in r²SCAN, and it wasn't relaxed in that state.", "For the Si interstitial, at the interface: the final single point at its highest point along [010] is magnetic, which lowers it by 0.16 eV in r²SCAN, and it wasn't relaxed in that state.", "For the Si interstitial, in the perfect crystal: its lowest form has an atom on another element's site, and might come apart.", "r²SCAN gives CoSi moments here that are probably that functional's error, and which have moved its values at such interfaces by up to about 30%. So the other methods are the better guide."]}, "run_times": ["search for forms and paths on the learned potential PET-MAD (250 atoms): 12,296 s on 16 vCPUs (AMD EPYC).", "r²SCAN relaxations of forms, paths and saddles in the DFT code, 16 runs (250 atoms): 488 to 3,022 s each on 16 vCPUs (AMD EPYC).", "search for forms and paths on the learned potential PET-MAD, 17 runs (129 to 250 atoms): 3 to 4,339 s each on 8 vCPUs (AMD EPYC, Intel Xeon).", "r²SCAN single point, with a search for lower electronic states, in the DFT code, 16 runs (128 to 250 atoms): 32 to 830 s each on one H200.", "PBEsol stresses of the perfect crystal, for its lattice, in the DFT code (8 atoms): 11 s on 16 vCPUs (AMD EPYC).", "PBEsol single point, with a search for lower electronic states, in the DFT code, 6 runs (128 to 250 atoms): 23 to 42 s each on one H200.", "RPBE stresses of the perfect crystal, for its lattice, in the DFT code (8 atoms): 11 s on 16 vCPUs (AMD EPYC).", "RPBE single point, with a search for lower electronic states, in the DFT code, 6 runs (128 to 250 atoms): 22 to 54 s each on one H200.", "r²SCAN relaxations of forms, paths and saddles in the DFT code, 27 runs (129 atoms): 101 to 3,683 s each on 8 vCPUs (AMD EPYC, AMD EPYC 9755, Intel Xeon).", "r²SCAN single point, with a search for lower electronic states, in the DFT code, 9 runs (129 to 433 atoms): 36 to 182 s each on one H100.", "PBEsol single point, with a search for lower electronic states, in the DFT code, 2 runs (129 atoms): 22 to 23 s each on one H100.", "RPBE single point, with a search for lower electronic states, in the DFT code, 2 runs (129 atoms): 22 to 23 s each on one H100.", "r²SCAN relaxation (129 atoms): 127 s on 8 vCPUs (AMD EPYC).", "r²SCAN relaxation (433 atoms): 21 s on one H100."]}